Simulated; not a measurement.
{"property": "local vibrational modes of a defect", "host": "β-Ga₂O₃", "formula": "Ga2O3", "defect": "Be on a site of Ga", "symbol": "Be_Ga", "charge": "0", "space_group_of_the_host": "C2/m", "series": ["Local modes of an atom on a site of Ga in β-Ga₂O₃", "Local modes of Be_Ga in β-Ga₂O₃, by charge", "Local modes of Be_Ga(0) across hosts"], "method": "Every value is calculated by DFT, and not measured, in the plane-wave PAW program VASP 6.6.1, and is in the meta-GGA r²SCAN unless it's under another method's name. The cell has 80 sites, on the lattice of r²SCAN in our DFT code, with one mean-value k-point, a cutoff of 500 eV and the PAW files Be, Ga_d_GW and O_GW_new. Each run began with a rough one in PBEsol. The form and spin that it starts from were the lowest at this charge in HSE06, in a search of many sites, shapes and spins in our DFT code, on an earlier build, in which this charge is stable for some Fermi levels. That leaves out states whose carrier spreads into the host's bands. Such a search misses a lower form in about 4% of cases. r²SCAN relaxed that start, and moved the light atom (Be#1) by ±0.02 Å along three axes. The other force constants began as the perfect supercell's in r²SCAN, with guessed springs for new bonds. Those that a local mode needs were then calculated, by further moves along it, until at least 95% of it lay along calculated moves. That analysis is by our own code. To compare methods, the screened hybrid HSE06 and the GGAs PBEsol and RPBE were each set to relax the defect in that cell, and to move one light atom there along its stiffest axis. All keep that one lattice. Each method's own would change its values. There is no dispersion term, spin–orbit coupling, temperature or zero-point expansion of the lattice.", "lab_check": "For modes of heavier atoms, r²SCAN passed a check against 45 measured lines in semiconductors, with none in an oxide. It found no mode for one. Its harmonic values of the rest were 2.0% off on average and 9% at worst, and its changes between defects in one host were 8% off, with the right sign in 269 of the 270 that were over 3%. HSE06 was about 2% off, and PBEsol and RPBE 3 to 4% too low. Over both H and heavier atoms, 45 isotope shifts were 4.6% off. Most of the measured lines were read in abstracts, reviews and tables, and no mode in a gap of the host's bands was among them.", "known_error": "In 95 defects in oxides, nitrides and other crystals with wide gaps, a cell of about twice this size changed local modes by 0.5% on average and 2.6% at most, but for one that relaxed otherwise. A 2×2×2 k-mesh changed those of about 120 defects by 0.2% on average and 3% at most. Harder PAW files at 950 eV changed 115 defects' modes by 0.5% on average and 7% at most. Moving every atom changed three defects' by at most 0.2%. A mode near a band's edge can count as local in one cell and not in another, and one can be missed if it's weakly localised, above all in a gap, or if it lies mostly on a displaced neighbour. Under 1,000 cm⁻¹ HSE06's values, which come from its forces, are now and then rough. ", "definitions": "A local mode here lies outside the perfect crystal's phonon bands (over 1% above their top, or in a gap and 2.5% clear of them), and has at least 30% of its kinetic energy on the light atoms and their neighbours. The defect's other atoms may have modes of their own, which are given apart, and only where they were calculated and lie over 2% above the bands. The point group is that of the atoms within about 3 Å of the defect, to 0.05 Å. Modes that it makes degenerate are given as one, at their mean, since the cell's shape and its k-points can split them, and can lower the point group too. Wavenumbers are harmonic unless they're called anharmonic, and are for each element's commonest isotope. Whether a mode shows in infrared absorption or Raman scattering isn't calculated. A light atom's force constants and own wavenumbers are with every other atom held, along its three principal axes, and aren't lines of a spectrum. Its quartiles are those of the wavenumbers among which its kinetic energy along that axis is shared once all atoms move. Inside the host's bands these are rough, since they rest mostly on the perfect crystal's force constants, and are no sharp lines. A small v is a vacancy.", "notes": ["PBEsol has no values, as by our test it relaxed to another structure, or put the unpaired electrons elsewhere.", "RPBE has no values, as by our test it relaxed to another structure, or put the unpaired electrons elsewhere."], "structure_in_r²SCAN": {"shape": "One Be lies on a 4-fold site of Ga, with 4 O at 1.62 to 1.86 Å.", "point_group": "Cs", "atoms_Å": {"Be#1": "0.000 0.000 0.000", "O#2": "0.875 -1.360 0.061", "O#3": "0.875 1.359 0.065", "O#4": "-1.306 0.002 1.041", "O#5": "-0.432 -0.002 -1.810"}, "largest_force_left_eV/Å": 0.01}, "electrons_in_r²SCAN": {"net_spin_μB": 1, "moments_in_the_atoms'_spheres_μB": {"O#2": 0.06, "O#3": 0.06, "O#5": 0.65}, "least_gap_within_one_spin_at_the_k_point_eV": 0.63, "energies_of_other_net_spins_above_it_unrelaxed_eV": {"3 μB": 3.99}}, "top_of_the_host's_phonon_bands_in_r²SCAN": "809 cm⁻¹, from the force constants of a perfect cell of 170 sites. Those lack the long-range field of the longest longitudinal optical waves, which may lie higher, or in a gap. Without that field a gap among the optical bands can also close, and a mode in it then isn't listed.", "local_modes": "In r²SCAN none was found about Be#1, whose motion is shared among the host's own modes, or only weakly localised.", "light_atoms_in_r²SCAN": [{"atom": "Be#1", "neighbours_Å": {"O#3": 1.618, "O#2": 1.618, "O#4": 1.67, "O#5": 1.861}, "principal_axes": [{"axis": "0.01 1.00 0.00", "force_constant_eV/Å²": 15.7, "own_wavenumber_cm⁻¹": 689, "quartiles_cm⁻¹": [500, 790, 800]}, {"axis": "0.96 -0.01 -0.29", "force_constant_eV/Å²": 13.1, "own_wavenumber_cm⁻¹": 630, "quartiles_cm⁻¹": [480, 680, 740]}, {"axis": "-0.29 0.00 -0.96", "force_constant_eV/Å²": 4.47, "own_wavenumber_cm⁻¹": 367, "quartiles_cm⁻¹": [310, 340, 420]}]}], "own_wavenumber_of_Be#1_along_its_stiffest_axis": {"by_method_cm⁻¹": {"r²SCAN": 689, "HSE06": 754}, "methods'_range_as_%_of_their_mean": 9.0}, "bonds_by_method_Å": {"mean from Be#1 to O#3, O#2 and O#4": {"r²SCAN": 1.636, "HSE06": 1.62}}, "host_crystal": {"primitive_cell_Å": ["0.0000 3.0398 0.0000", "-1.3888 0.0000 5.6410", "6.1283 -1.5199 0.0022"], "supercell_matrices": {"80 sites": [[-1, 1, -1], [2, 0, -1], [-3, -1, -1]]}}, "run_times": ["r²SCAN relaxation, force constants and local modes, in VASP, in the small cell (80 atoms): 6,617 s on 16 vCPUs (Intel Xeon).", "HSE06 relaxation and displacements, in VASP, in the small cell (80 atoms): 6,250 s on 32 vCPUs (Intel Xeon).", "PBEsol relaxation and displacements, in VASP, in the small cell (80 atoms): 1,373 s on 16 vCPUs (Intel Xeon).", "RPBE relaxation and displacements, in VASP, in the small cell (80 atoms): 1,133 s on 16 vCPUs (Intel Xeon).", "r²SCAN single point at another spin, in VASP, in the small cell (80 atoms): 433 s on 16 vCPUs (Intel Xeon)."]}